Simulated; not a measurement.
{"film": "amorphous InGaZnO₄", "defect": "an added N₂ molecule", "series": "N₂ molecules in amorphous InGaZnO₄, from site to site", "method": "Plane-wave PAW DFT in our DFT code, at the one k-point (¼, ¼, ¼) and at the film's own fixed lattice. r²SCAN found the structures, with the middle of a smooth cutoff at 330 eV in the searches and then at 540 eV. HSE06, DD-PBE0 and HISS are single points at those structures, at 510 eV. DD-PBE0 has 1/ε∞ = 0.276 of exact exchange, by the film's calculated ε∞, and HISS is a double range-separated hybrid. An even number of electrons was relaxed without spin, and then tested for a lower magnetic state in r²SCAN, but not in the hybrids. \"HSE06, relaxed\" is no single point, but has each structure converged again in HSE06. At each charge DFT relaxed starting structures about the site. Where a first round of those gave a form of the wanted sort, with an even number of electrons, a learned potential proposed more. The lowest form of that sort was taken, which needn't be the lowest in the cell. Where hops were searched, it then settled, step by step, into any lower minimum that it reaches with its charge kept, either over less than 0.2 eV or, if that minimum is no hop away, by a way no higher than its lowest hop. The film wasn't annealed about it. Only whole, neutral N₂ was searched. The first starts lay within about 3.5 Å of the chosen O, and were followed wherever they relaxed to. No dispersion correction was added, which would lower a molecule's energy in the film. Its turning and rattling are treated as harmonic vibrations, which is crude in a wide void. A formation energy counts from the free molecule at rest. The edges are from a 2×2×2 mesh through Γ. Electrons that spread over more than a quarter of the atoms are the band's, and give no value. Atoms' charges and spins, lengths and harmonic wavenumbers are r²SCAN's, the last with all but the defect's own atoms held. A free energy adds the ideal gases, those atoms' modes and an O₂'s spin states, less the chosen O's three modes for each O of the film that those atoms include or replace, and no other change in the film's vibrations or edges. To see whether the glass itself had relaxed, each of r²SCAN's forms was undone and relaxed, which can miss a gain. A form one hop away wasn't, and may include one. It's the end of a hop that was recorded, and others may end lower. In, Ga and Zn count as bonded to O, F or N within 2.65, 2.35 and 2.5 Å, and to Cl within 0.35 more. Two anions are bonded within 2.1 Å, or 2.3 with Cl. A metal's count of O leaves out an added O₂. Its bond to O is broken or made if it passes that length by 0.15 Å on both sides. Coordinates are in Å from the middle of the defect's anions, or from the O that has most of a lone hole, as are a form's distances to the chosen site and to other forms. The film's change leaves out any atom that is added or taken out, with its bonds.", "film's_making": "The film is modelled by 8 cubic, periodic and stoichiometric cells of 168 atoms, with no surface and no hydrogen of their own. A learned potential cooled each from a melt, at 10 K/ps from 1,900 to 700 K, at no pressure. r²SCAN relaxed the cells to zero pressure, though a cube keeps a shear stress of about 1 GPa, and aged them: it put a vacancy (neutral, and +2) or a proton at each O, or a hydride beside each metal atom, relaxed, undid that and relaxed again, and kept any form that was over 0.04 eV lower with no O–O or metal–metal bond. A wider search can still find lower ones. A sputtered or ALD film isn't made so, and its structure may differ.", "known_errors": "At 30 sites of ten such defects in three compositions, r²SCAN's search was repeated with up to twice the starts and other random shakes. Of their 55 forms, 51 kept their energy within 0.05 eV. The other four differed by 0.3 to 0.5 eV (20 to 35% of r²SCAN's mean gap), two each way, so a search can miss a lower form. In cells four times as large, relaxed again in r²SCAN at the lower cutoff and with no new search, 55 formation energies moved by 0.13 eV, and 39 levels by 0.12 (root mean squares; both about 9% of that gap). Those of charged added O, of two holes and of two trapped electrons moved by up to 0.5. At the same structures, 16 r²SCAN levels differed in VASP by 0.04 eV, and 47 formation energies by 0.08 (root mean squares; 3 and 6% of that gap).", "lab_check": "No energy or level of this defect in an amorphous film was compared with a measurement, so those and their trends with composition are unchecked.", "cell": {"atoms": "In24 Ga24 Zn24 O96", "side_Å": 12.85, "film's_density_g/cm³": 5.84}, "site": "cell 7, site 95, an O that was chosen beside its cell's widest void", "cell's_gap_eV": {"r²SCAN": 1.25, "HSE06": 2.35, "DD-PBE0": 3.3, "HISS": 3.25, "HSE06, relaxed": 2.42}, "charges": [{"charge": "0", "starting_structures": "27", "it_is": "an N₂ molecule", "bonds": ["N–N at 1.099 Å"], "its_anions": [{"atom": "N", "its_metals_(and_how_many_O_each_has)": "none", "Bader_charge_e": -0.12}, {"atom": "N", "its_metals_(and_how_many_O_each_has)": "none", "Bader_charge_e": 0.0}], "from_the_chosen_site_Å": 1.92, "film's_change": {"furthest_move": "Zn by 1.27 Å", "move_over_0.5_Å": "3 Zn and 5 O", "bonds_broken": "1 In–O and 3 Zn–O", "bonds_made": "1 In–O and 4 Zn–O"}, "atoms_within_3.5_Å_xyz": "N -0.47 -0.16 -0.23; N 0.47 0.16 0.23; O 1.83 1.22 -1.45; Ga -0.73 -2.24 1.34; O 0.64 -2.66 0.03; O -0.12 1.52 2.35; O 0.31 -1.14 2.56; In 0.24 0.98 -2.78; O -2.01 2.14 -0.48; Zn 1.62 0.42 2.57; O 0.34 -1.29 -2.96; O -2.29 -1.33 1.99; Zn 3.20 -0.09 -1.09; In -0.45 -2.89 -1.71; O -1.82 0.58 -2.86; In -1.45 2.79 1.44; Ga -2.99 0.97 -1.48", "its_own_atoms'_wavenumbers_cm⁻¹": [2327, 333, 232, 193, 181, 113], "formation_energy_eV": {"r²SCAN": 1.05, "HSE06": 1.41, "DD-PBE0": 1.36, "HISS": 1.25, "HSE06, relaxed": 1.42}, "to_add_for_a_free_energy_eV": {"against": "1 bar of N₂"}}], "notes": ["At charge 0, this is the form into which it settled while its hops were searched, 0.05 eV under the first search's lowest in r²SCAN.", "At charge 0, the film doesn't go back once the defect is undone, but in r²SCAN stays 0.08 eV over where it began."], "note_on_the_runs": "A run of rough relaxations has up to four, with the time of all and the steps of the longest.", "run_times": ["rough r²SCAN relaxations of a search, in our DFT code, 9 runs (168 to 170 atoms): 116 to 1,660 s each on 4 vCPUs (AMD EPYC, Intel Xeon).", "relaxations with a learned potential, and not DFT (170 atoms): 10 s on one shared H100.", "r²SCAN relaxation and single point, in our DFT code, 4 runs (168 to 170 atoms): 227 to 728 s each on 8 vCPUs (AMD EPYC, AMD EPYC 9755, Intel Xeon).", "single points in HSE06, DD-PBE0, HISS, with the search for lower states, in our DFT code, 2 runs (170 atoms): 42 to 43 s each on one H100.", "HSE06 relaxation and single point, in our DFT code, 2 runs (170 atoms): 23 to 25 s each on one H100.", "r²SCAN force constants by finite differences, in our DFT code, 3 runs (168 to 170 atoms): 414 to 1,062 s each on 8 vCPUs (AMD EPYC, Intel Xeon).", "the molecule N₂ in each method, with its modes, in our DFT code (2 atoms): 578 s on 8 vCPUs (Intel Xeon).", "rough r²SCAN relaxations of a search, in our DFT code (168 atoms): 43 s on 8 vCPUs (AMD EPYC).", "r²SCAN relaxation and single point, in our DFT code (168 atoms): 13 s on one H200.", "single points in HSE06, DD-PBE0, HISS, with the search for lower states, in our DFT code (168 atoms): 38 s on one H200.", "HSE06 relaxation and single point, in our DFT code (168 atoms): 26 s on one H200.", "single points in r²SCAN, HSE06, DD-PBE0, HISS, with the search for lower states, in our DFT code (168 atoms): 134 s on one H200.", "single points in HSE06, with the search for lower states, in our DFT code (168 atoms): 43 s on one H200."]}